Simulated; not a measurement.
{"material": "amorphous Si₆₂Sc₂₂Al₁₁Ta₅ oxide", "family": "silicate, aluminate and oxynitride glasses", "design": {"Al": 11, "Mg": 0, "Sr": 0, "La": 0, "Y": 0, "Sc": 22, "Ta": 5, "Ti": 0, "nitrogen": 0}, "nominal_atomic_percent": {"Si": 21.68, "Sc": 7.69, "Al": 3.85, "Ta": 1.75, "O": 65.03}, "method": "One small cell of this glass, which a learned potential quenched from the melt. r²SCAN in the DFT code relaxed the atoms without spin, in a cell whose volume the potential had set, and HSE06 was run on the result. A gap lies between a cell's highest filled and lowest empty levels at Γ, so tail and defect states count. The formation energy is from the elements' crystals and O₂ and N₂ molecules, with no correction. The quench is many orders of magnitude faster than any real melt's, and the glass has no hydrogen or pores, so a deposited film may be denser or lighter. This composition may crystallise or unmix when it is really melted.", "check_against_measurements": "None of these values has been checked against measurements.", "atoms_in_the_cell": {"Al": 3, "O": 50, "Sc": 6, "Si": 17, "Ta": 1}, "shows_crystalline_order": false, "formation_energy_ev_per_atom": -3.055, "r2scan_gap_ev": 4.65, "hse06_gap_ev": 5.789, "relaxation": {"converged": true, "steps": 6, "energy_change_ev": -0.093, "largest_force_left_ev_per_angstrom": 0.031}, "structure_from_the_learned_potential": {"cubic_cell_side_angstrom": 10.307, "positions_angstrom": {"Al": [[6.116, 6.011, 7.88], [1.568, 4.263, 7.03], [2.225, 7.08, 0.758]], "O": [[2.167, 7.498, 2.449], [4.355, 1.856, 2.973], [4.524, 2.551, 8.811], [8.96, 2.181, 7.648], [4.727, 4.401, 4.227], [7.401, 1.535, 2.887], [10.03, 10.26, 6.34], [1.13, 5.54, 8.128], [9.557, 8.776, 1.246], [1.276, 0.098, 0.888], [2.18, 2.803, 7.684], [0.034, 4.103, 2.395], [7.159, 2.709, 9.246], [2.891, 0.601, 9.147], [9.428, 4.262, 9.294], [0.285, 5.945, 4.245], [9.153, 8.162, 3.803], [8.205, 9.812, 8.09], [10.035, 0.269, 3.1], [2.735, 8.429, 10.155], [4.837, 9.606, 1.831], [8.695, 6.311, 1.927], [5.925, 1.409, 0.525], [2.619, 4.848, 5.697], [0.782, 6.028, 0.329], [0.771, 9.42, 8.789], [6.455, 7.792, 7.871], [3.709, 6.986, 4.562], [5.404, 6.96, 1.333], [7.648, 0.814, 5.81], [5.626, 5.471, 9.486], [9.27, 6.918, 8.914], [5.09, 4.198, 1.611], [7.952, 3.912, 1.425], [8.233, 4.67, 3.99], [9.094, 1.063, 0.733], [5.068, 5.735, 6.512], [1.484, 2.095, 4.591], [2.286, 2.861, 10.294], [9.518, 7.224, 6.146], [5.646, 10.16, 4.225], [7.603, 4.702, 7.437], [5.881, 0.304, 8.413], [6.613, 8.911, 10.21], [2.7, 3.928, 2.769], [0.097, 4.026, 6.076], [3.279, 5.676, 0.567], [3.111, 9.691, 3.772], [1.352, 8.334, 4.806], [7.196, 8.56, 2.361]], "Sc": [[1.663, 4.253, 1.089], [9.79, 8.448, 7.804], [1.179, 3.97, 4.222], [0.978, 0.331, 4.682], [7.555, 10.279, 4.08], [8.919, 5.187, 5.731]], "Si": [[5.793, 1.7, 9.235], [2.715, 8.054, 3.833], [4.494, 0.201, 3.189], [4.913, 5.542, 0.622], [10.287, 7.418, 4.733], [4.077, 5.502, 5.282], [2.911, 2.219, 8.97], [8.727, 0.72, 6.964], [1.939, 9.783, 9.809], [5.907, 8.503, 1.305], [6.702, 9.194, 8.609], [4.276, 3.526, 2.907], [8.314, 3.514, 8.353], [8.687, 7.869, 2.247], [10.268, 5.717, 9.224], [8.841, 4.774, 2.505], [10.107, 0.005, 1.504]], "Ta": [[7.577, 2.1, 1.187]]}}, "structure_relaxed_by_dft": {"cubic_cell_side_angstrom": 10.307, "positions_angstrom": {"Al": [[6.11, 6.013, 7.888], [1.58, 4.264, 7.026], [2.217, 7.08, 0.742]], "O": [[2.181, 7.522, 2.425], [4.366, 1.857, 2.97], [4.516, 2.545, 8.849], [8.909, 2.217, 7.608], [4.735, 4.41, 4.221], [7.428, 1.519, 2.905], [10.058, 0.006, 6.356], [1.132, 5.519, 8.136], [9.577, 8.764, 1.275], [1.286, 0.088, 0.88], [2.196, 2.793, 7.657], [0.033, 4.09, 2.386], [7.134, 2.746, 9.256], [2.877, 0.583, 9.115], [9.422, 4.258, 9.283], [0.25, 5.953, 4.227], [9.127, 8.18, 3.825], [8.217, 9.82, 8.093], [10.052, 0.28, 3.112], [2.755, 8.422, 10.14], [4.828, 9.597, 1.831], [8.705, 6.308, 1.949], [5.97, 1.377, 0.53], [2.615, 4.857, 5.68], [0.776, 6.009, 0.334], [0.757, 9.372, 8.809], [6.469, 7.802, 7.859], [3.704, 6.991, 4.542], [5.373, 6.97, 1.336], [7.64, 0.775, 5.805], [5.601, 5.479, 9.489], [9.274, 6.914, 8.918], [5.08, 4.2, 1.611], [7.941, 3.905, 1.468], [8.239, 4.652, 4.009], [9.1, 1.042, 0.744], [5.056, 5.748, 6.513], [1.518, 2.102, 4.6], [2.265, 2.847, 10.277], [9.551, 7.243, 6.15], [5.641, 10.151, 4.223], [7.595, 4.749, 7.45], [5.888, 0.317, 8.4], [6.588, 8.907, 10.2], [2.695, 3.923, 2.766], [0.109, 4.032, 6.054], [3.265, 5.663, 0.56], [3.112, 9.712, 3.764], [1.344, 8.345, 4.78], [7.19, 8.561, 2.36]], "Sc": [[1.68, 4.239, 1.073], [9.775, 8.443, 7.814], [1.17, 3.959, 4.21], [1.009, 0.354, 4.693], [7.542, 10.231, 4.094], [8.944, 5.202, 5.733]], "Si": [[5.798, 1.703, 9.252], [2.709, 8.06, 3.821], [4.5, 0.204, 3.179], [4.897, 5.545, 0.626], [10.29, 7.422, 4.724], [4.067, 5.508, 5.274], [2.901, 2.202, 8.952], [8.731, 0.735, 6.948], [1.942, 9.764, 9.8], [5.902, 8.5, 1.301], [6.709, 9.207, 8.604], [4.27, 3.537, 2.91], [8.28, 3.536, 8.357], [8.683, 7.866, 2.271], [10.271, 5.713, 9.225], [8.854, 4.77, 2.53], [10.127, 10.303, 1.526]], "Ta": [[7.603, 2.085, 1.224]]}}, "run_times": ["a learned potential's quench at 7 K/ps in LAMMPS, 4 melts to a run, 4 runs (398 to 403 atoms): 3,270 to 4,463 s each on 4 vCPUs (AMD EPYC).", "a learned potential's quench of 6 small cells in LAMMPS (80 atoms): 206 s on 4 vCPUs (AMD EPYC).", "r²SCAN relaxation, 6 runs (77 to 83 atoms): 21 to 101 s each on 16 vCPUs (AMD EPYC, Intel Xeon).", "r²SCAN single point, 6 runs (77 to 83 atoms): 4 to 25 s each on 16 vCPUs (AMD EPYC, Intel Xeon).", "HSE06 single point, 6 runs (77 to 83 atoms): 15 to 41 s each on 16 vCPUs (AMD EPYC, Intel Xeon)."]}